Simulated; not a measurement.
{"formula": "Ra2GdAg5S6", "space_group": "C2/m", "property": "altermagnetism and spin splitting", "method": {"name": "r²SCAN", "program": "dft", "known_error": "Its classing of a given order agreed with a second analysis for all 137 antiferromagnets in our tests, so it is as sure as the calculated order and structure."}, "notes": ["The values leave out spin–orbit coupling.", "The remaining notes are on the crystal's structure and ground state.", "Nearly all the compounds of Ra from which the hull is built are copies of like elements' compounds, so a missing competing phase is likelier than usual.", "The gap in r²SCAN is typically 20 to 30% too narrow, by our tests.", "r²SCAN can choose the wrong magnetic order, or give one to a crystal that really has none."], "structure": {"cell": {"a": 14.159, "b": 4.266, "c": 11.206, "beta": 94.17}, "sites": [["Ag", "2a", 0, 0, 0], ["Ag", "4i", 0.0219, 0, 0.2528], ["Ag", "4i", 0.3614, 0, 0.0412], ["Ra", "4i", 0.2514, 0, 0.7091], ["Gd", "2d", 0, 0.5, 0.5], ["S", "4i", 0.1244, 0, 0.4524], ["S", "4i", 0.1582, 0, 0.0927], ["S", "4i", 0.4193, 0, 0.2641]], "relaxed_in": "r²SCAN", "starting_structure": "a guess, made by putting other elements into another crystal's structure, with its cell estimated from like compounds, by learned potentials and a fit to DFT's volumes"}, "values": {"is_altermagnet": false, "largest_spin_moment_within_a_sphere_μB": 6.96}, "ground_state": {"method": "r²SCAN", "program": "dft", "energy_above_hull_meV_per_atom": 0, "magnetic_order": "antiferromagnetic"}, "notes_on_the_results": {"notes": ["In the calculated order, spins are opposed in all of the Gd–Gd pairs at 4.27 Å. The real crystal's pattern can be another.", "It isn't an altermagnet, since a translation takes one spin's atoms to the other's, which makes the two spins' bands the same at every k-point. None of the orders that were searched is one."]}}